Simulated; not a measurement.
{"material": "Pm-3n V₃Sb(111) on R-3m RbTmS₂(0001)", "family": "metals on semiconductors and insulators", "design": {"substrate": "RbTmS2", "film": "V3Sb", "fit": 1}, "method": "One abrupt interface between two stoichiometric slabs in vacuum, at 0 K, with the film strained to the substrate. Indices are on the axes of each space group's standard setting. Each crystal was relaxed beforehand in r²SCAN+rVV10 in VASP. The learned potential PET-MAD ranked its faces and endings, and with D3 chose the arrangement, and but for magnetic metals and some other magnets set the film's thinning and inner displacements and each slab's far face, which DFT holds as they are. r²SCAN+rVV10 in our DFT code (PAW, 480 eV, dipole correction) relaxed up to 6 Å on each side of the interface, and the same atoms of each slab alone, for up to three pairs of endings. The values are those of the pair with the highest work of separation less the cost of its two cuts, which is the potential's less what the bare slabs gain in DFT. Band edges are those of the unstrained bulk crystals in HSE06, plus any spin–orbit shift from r²SCAN in VASP, lined up by the atoms' potentials in each slab's middle, and followed to the interface along any field there.", "check_against_measurements": {"summary": "The barriers were compared with published measurements on 249 pairs, whatever face was measured and with a pair's two barriers related by its measured gap, and were 0.45 eV off for electrons and 0.53 for holes (root mean square), with the largest misses on wide gaps. Their differences between two substrates under one metal beat predicting none, though for electrons only narrowly without the gaps of over 5 eV, but those between two metals on one substrate didn't: they were 0.44 eV off against 0.38, though 70% of those measured at 0.2 eV or more had the right sign. The works were compared with those of 62 pairs, mostly from liquid drops on ceramics or glass and then raised by 28% (the median by which the solid metals' calculated surface energies exceed their liquids' measured surface tensions), and were 0.76 J/m² too high on average, most of all on nitrides, SiC and diamond, and their differences were worse than predicting none (1.04 against 0.54 J/m²). The dipole is unchecked. Where two metals' barriers were calculated to differ by 0.65 eV or more, the measured difference was typically a third of that, so a ranking of metals is the calculation's, and may not hold in real contacts. The 25 electron barriers that were calculated at 0.6 eV or less, with 1.5 eV or more for holes, were 0.5 eV too low on average. About a fifth of the library was added after this comparison: most of its magnets, ordered alloys and semimetals, every crystal of over 24 atoms, and those with Pr, Nd or a noble gas. Eleven electron barriers with those metals, seven of them Cr's, were then 0.77 eV off, or 0.43 without Cr on BN, which was 2.2 eV too low. Three more were stopped unfinished.", "properties": {"electron barrier": {"bar": "missed, with an error in a change of substrate of 0.63 eV, against a bar of 0.40 and 1.31 for predicting no change", "least_change_taken_as_resolved": "0.65 eV"}, "hole barrier": {"bar": "missed, with an error in a change of substrate of 0.80 eV, against a bar of 0.40 and 1.71 for predicting no change", "least_change_taken_as_resolved": "0.8 eV"}}, "failed": {"a barrier's change between two metals on one substrate": "an error of 0.44 eV, against a bar of 0.40 and 0.38 for predicting no change", "work of separation": "an error in a change of 1.04 J/m², against a bar of 0.45 and 0.54 for predicting no change"}}, "known_limit": "Against measurements of liquid metals on crystals with a gap, this method's works of separation did worse than predicting no change. They are those of ideal, clean faces, and can be many times the measured ones, above all on diamond, SiC and nitrides. Where our DFT code holds a lanthanide's 4f shell in the core, it uses pslibrary's PAW files with an added f projector. That projector was set by agreement with VASP, so a repeat in VASP isn't wholly independent.", "warnings": ["The 4f electrons of Tm are held in the core, as for a trivalent atom, by pslibrary's PAW files with an added f projector that was set by agreement with VASP.", "Nothing tests how far the two crystals would react in time, or whether this interface could be grown. Other faces, endings or oxygen contents can give very different values."], "caution": "Some of these results are doubtful; see the notes after them.", "substrate": {"formula": "RbTmS2", "space_group": "R-3m", "lattice_lengths_A": [3.982, 3.982, 22.815], "face": "(0001)", "cells_in_the_ending": 2, "outer_planes_before_relaxing": "Rb, S₂ at 2.3 Å", "on_the_relaxed_bare_face": "each element's outermost atom lies at a depth of 0.0 Å for Rb, 2.0 Å for S and 3.5 Å for Tm", "hse06_gap_eV": 3.18, "r2scan_rvv10_gap_without_spin_orbit_coupling_eV": 2.65, "spin_orbit_coupling_included": true, "bare_ionisation_energy_eV": 1.99, "bare_electron_affinity_eV": -1.2}, "film": {"formula": "V3Sb", "space_group": "Pm-3n", "lattice_lengths_A": [4.899, 4.899, 4.899], "face": "(111)", "cells_in_the_ending": 1, "outer_planes_before_relaxing": "V₃, Sb at 0.7 Å, V₃ at 1.4 Å, Sb at 2.1 Å", "on_the_relaxed_bare_face": "each element's outermost atom lies at a depth of 0.0 Å for V and 0.4 Å for Sb", "note": "The lattice lengths are the unstrained crystal's, and the bare levels the strained film's.", "bare_work_function_eV": 3.94}, "fit": "2 cells of V₃Sb(111) on 6 of RbTmS₂(0001), with [10-1] along [1-100], in 82.4 Å² and 144 atoms; the film is strained by −0.4% and −0.4% in the plane and +0.5% along its normal", "values": {"electron_barrier_eV": 2.87, "hole_barrier_eV": 0.31, "work_of_separation_J_per_m2": 0.29, "shortest_distance_across_A": 3.8, "interface_dipole_eV": 2.26}, "standard_errors": {"work_of_separation_J_per_m2": 0.01, "electron_barrier_eV": 0.2, "hole_barrier_eV": 0.2, "interface_dipole_eV": 0.3, "shortest_distance_across_A": 0.08}, "definitions": {"electron_barrier_eV": "The substrate's conduction edge less the Fermi level.", "hole_barrier_eV": "The Fermi level less the substrate's valence edge.", "work_of_separation_J_per_m2": "The energy to part the interface into two relaxed slabs, with the film still strained.", "shortest_distance_across_A": "The shortest distance between an atom of the substrate and one of the film.", "interface_dipole_eV": "How far joining raises the film's levels against the substrate's, from where a common vacuum level puts them.", "standard_errors": "Rough allowances for tied endings, a field in a slab, charge in r²SCAN's bands or a semimetal's gap on the k-mesh. They aren't statistical, and leave out the method's own error."}, "search": ["the learned potential PET-MAD, with D3's dispersion, relaxed 32 placings of 2 pairs of endings, and has a work of separation of 0.39 J/m² for this one", "RbTmS₂(0001) is made neutral by a partly filled outer plane, and ends, before relaxing and in 2 cells of its face, in Rb, S₂ at 2.3 Å", "V₃Sb ends, before relaxing and in one cell of its face, in V₃, Sb at 0.7 Å, V₃ at 1.4 Å, Sb at 2.1 Å", "the potential has no spin, and was given Y in place of Tm"], "other_endings": ["in the same DFT with V₃Sb ending in Sb, V₃ at 0.7 Å, Sb at 1.4 Å, V₃ at 2.1 Å, which ranks 0.03 J/m² behind: electron barrier 2.90 eV, hole barrier 0.28 eV, dipole +2.71 eV and work of separation 0.31 J/m², with a bare work function of 4.41 eV for V₃Sb and Sb–Rb nearest across (its joined cell's furthest atom, of Rb, moved 0.30 Å; less sure, for charge in r²SCAN's own bands and states deep in a bare slab's gap)", "another pair of endings ties with the first, in this ranking or in the potential's alone, so its values could have come first"], "bonding": "shortest distance across 3.80 Å (V–Rb, the film's atom first); contacts within 1.17 times their covalent radii and 0.7 Å of both atoms' shortest: V–Rb 7.3 per nm² at 3.80–3.95 Å", "structure": {"cell_A": [[-5.973, -3.448, 0.0], [5.973, -10.345, 0.0], [0.0, 0.0, 51.2]], "symbols": "Rb S S Tm Tm S S Rb Rb S S Tm Tm S S Rb Rb S S Tm Tm S S Rb Rb S S Tm Tm S S Rb Rb S S Tm Tm S S Rb Rb S S Tm Tm S S Rb Rb S S Tm Tm S S Rb Rb S S Tm Tm S S Rb Rb S S Tm Tm S S Rb Sb V V V Sb V V V Sb V V V Sb V V V Sb V V V Sb V V V Sb V V V Sb V V V Sb V V V Sb V V V Sb V V V Sb V V V Sb V V V Sb V V V Sb V V V Sb V V V Sb V V V Sb V V V", "substrate_atoms": 72, "positions_from_the_learned_potential_A": [[-0.02, -6.91, 6.81], [-1.99, -8.04, 8.89], [-0.01, -4.6, 8.87], [2.0, -5.74, 10.36], [-2.01, -5.76, 10.39], [0.01, -6.89, 11.88], [1.98, -3.45, 11.88], [-0.0, -4.6, 14.21], [-1.99, -8.05, 14.21], [-1.99, -5.75, 16.56], [1.99, -5.75, 16.56], [1.99, -3.45, 18.01], [-0.0, -6.9, 18.01], [-0.0, -4.6, 19.46], [-1.99, -8.05, 19.46], [1.99, -5.75, 21.81], [-1.99, -5.75, 21.81], [-0.02, -6.9, 24.07], [-3.97, -6.89, 24.08], [-2.01, -8.06, 25.64], [0.01, -4.59, 25.61], [1.99, -5.75, 27.07], [-1.99, -5.74, 27.09], [0.02, -6.9, 29.23], [-2.01, -3.46, 6.81], [-3.98, -4.6, 8.89], [3.98, -11.5, 8.87], [0.01, -2.29, 10.36], [1.97, -12.65, 10.39], [-1.98, -3.44, 11.88], [5.96, -10.35, 11.88], [-1.99, -1.15, 14.21], [-3.98, -4.6, 14.21], [-3.98, -2.3, 16.56], [0.0, -2.3, 16.56], [0.0, -0.0, 18.01], [-1.99, -3.45, 18.01], [-1.99, -1.15, 19.46], [-3.98, -4.6, 19.46], [-0.0, -2.3, 21.81], [1.99, -12.64, 21.81], [-2.01, -3.46, 24.08], [0.01, -13.79, 24.08], [-4.0, -4.61, 25.65], [-1.98, -1.15, 25.6], [-0.01, -2.3, 27.08], [1.99, -12.63, 27.09], [-2.01, -3.44, 29.23], [1.97, -10.36, 6.81], [-0.0, -11.49, 8.89], [1.99, -8.05, 8.87], [3.99, -9.19, 10.36], [-0.02, -9.21, 10.39], [2.0, -10.34, 11.88], [3.97, -6.9, 11.88], [1.99, -8.05, 14.21], [-0.0, -11.49, 14.21], [0.0, -9.2, 16.56], [3.98, -9.2, 16.56], [-1.99, -10.34, 18.01], [1.99, -10.34, 18.01], [1.99, -8.05, 19.46], [-0.0, -11.49, 19.46], [3.98, -9.2, 21.81], [-0.0, -9.2, 21.81], [1.98, -10.35, 24.07], [-1.98, -10.33, 24.07], [-0.01, -11.5, 25.64], [2.0, -8.04, 25.6], [3.98, -9.19, 27.07], [0.01, -9.19, 27.09], [2.04, -10.31, 29.24], [2.05, -8.03, 44.39], [-1.94, -6.45, 43.47], [2.67, -5.39, 43.47], [-0.56, -8.82, 43.48], [0.06, -4.59, 43.02], [-3.84, -6.32, 42.23], [3.51, -7.09, 42.23], [0.5, -7.24, 42.23], [-1.93, -8.04, 41.33], [0.06, -2.89, 40.8], [-1.41, -5.43, 40.8], [1.52, -5.43, 40.8], [2.05, -8.03, 40.09], [-1.93, -9.78, 39.33], [-0.42, -7.16, 39.33], [-3.45, -7.16, 39.34], [0.06, -4.59, 38.66], [2.05, -6.32, 37.95], [0.56, -8.89, 37.95], [-2.44, -5.45, 37.95], [-1.93, -8.04, 37.23], [0.05, -6.35, 36.59], [1.59, -3.71, 36.58], [-1.46, -3.7, 36.58], [2.04, -8.04, 35.81], [-1.95, -6.35, 35.06], [2.59, -5.45, 35.06], [-0.48, -8.87, 35.05], [0.06, -4.58, 34.63], [-4.01, -6.32, 33.68], [3.59, -7.25, 33.66], [0.57, -7.1, 33.66], [-1.95, -8.04, 32.78], [0.02, -3.05, 32.48], [-1.27, -5.41, 32.52], [1.39, -5.28, 32.46], [-3.93, -4.58, 44.39], [4.04, -9.9, 43.47], [-3.31, -1.94, 43.47], [-0.56, -1.93, 43.48], [0.06, -11.48, 43.02], [2.14, -9.77, 42.23], [-2.46, -3.64, 42.23], [-5.47, -3.79, 42.23], [-1.93, -1.14, 41.33], [0.06, -9.79, 40.8], [4.56, -8.88, 40.8], [1.52, -12.33, 40.8], [-3.93, -4.59, 40.09], [-1.93, -2.89, 39.33], [-0.42, -0.26, 39.33], [2.52, -10.61, 39.34], [0.06, -11.48, 38.66], [-3.93, -2.87, 37.95], [0.56, -2.0, 37.95], [3.53, -8.89, 37.95], [-1.93, -1.14, 37.23], [0.05, -13.25, 36.59], [1.58, -10.6, 36.58], [-1.47, -10.6, 36.58], [-3.92, -4.59, 35.82], [4.01, -9.8, 35.06], [-3.38, -1.99, 35.07], [-0.47, -1.96, 35.05], [0.05, -11.49, 34.64], [1.95, -9.77, 33.67], [-2.38, -3.79, 33.67], [-5.38, -3.64, 33.67], [-1.94, -1.14, 32.78], [-0.01, -9.93, 32.52], [4.68, -8.82, 32.48], [1.41, -12.32, 32.53]], "relaxed_positions_A": [[-0.02, -6.91, 6.81], [-1.99, -8.04, 8.89], [-0.01, -4.6, 8.87], [2.0, -5.74, 10.36], [-2.01, -5.76, 10.39], [0.01, -6.89, 11.88], [1.98, -3.45, 11.88], [0.0, -4.6, 14.21], [-1.99, -8.05, 14.21], [-1.99, -5.75, 16.56], [1.99, -5.75, 16.56], [1.99, -3.45, 18.01], [0.0, -6.9, 18.01], [0.0, -4.6, 19.46], [-1.99, -8.05, 19.46], [1.99, -5.75, 21.81], [-1.99, -5.75, 21.81], [-0.01, -6.9, 24.16], [-3.98, -6.89, 24.16], [-2.01, -8.06, 25.64], [0.01, -4.59, 25.63], [1.99, -5.76, 27.05], [-2.0, -5.76, 27.06], [0.0, -6.93, 29.17], [-2.01, -3.46, 6.81], [-3.98, -4.6, 8.89], [3.98, -11.5, 8.87], [0.01, -2.29, 10.36], [1.97, -12.65, 10.39], [-1.98, -3.44, 11.88], [5.96, -10.35, 11.88], [-1.99, -1.15, 14.21], [-3.98, -4.6, 14.21], [-3.98, -2.3, 16.56], [0.0, -2.3, 16.56], [0.0, 0.0, 18.01], [-1.99, -3.45, 18.01], [-1.99, -1.15, 19.46], [-3.98, -4.6, 19.46], [0.0, -2.3, 21.81], [1.99, -12.64, 21.81], [-2.01, -3.46, 24.16], [0.01, -13.8, 24.15], [-4.01, -4.61, 25.65], [-1.98, -1.15, 25.61], [-0.02, -2.3, 27.07], [1.98, -12.63, 27.05], [-2.09, -3.49, 29.19], [1.97, -10.36, 6.81], [-0.0, -11.49, 8.89], [1.99, -8.05, 8.87], [3.99, -9.19, 10.36], [-0.02, -9.21, 10.39], [2.0, -10.34, 11.88], [3.97, -6.9, 11.88], [1.99, -8.05, 14.21], [0.0, -11.49, 14.21], [0.0, -9.2, 16.56], [3.98, -9.2, 16.56], [-1.99, -10.34, 18.01], [1.99, -10.34, 18.01], [1.99, -8.05, 19.46], [0.0, -11.49, 19.46], [3.98, -9.2, 21.81], [0.0, -9.2, 21.81], [1.99, -10.35, 24.15], [-1.98, -10.34, 24.15], [-0.01, -11.5, 25.62], [2.0, -8.03, 25.6], [3.99, -9.19, 27.03], [0.01, -9.2, 27.04], [2.06, -10.29, 29.16], [2.06, -8.03, 44.39], [-1.92, -6.45, 43.47], [2.68, -5.38, 43.47], [-0.55, -8.82, 43.47], [0.07, -4.58, 43.02], [-3.82, -6.32, 42.22], [3.53, -7.09, 42.22], [0.52, -7.23, 42.22], [-1.92, -8.03, 41.33], [0.07, -2.89, 40.79], [-1.4, -5.43, 40.79], [1.54, -5.43, 40.79], [2.06, -8.03, 40.08], [-1.91, -9.78, 39.33], [-0.41, -7.15, 39.33], [-3.44, -7.16, 39.33], [0.07, -4.58, 38.65], [2.06, -6.31, 37.94], [0.57, -8.89, 37.94], [-2.42, -5.44, 37.94], [-1.92, -8.03, 37.22], [0.06, -6.35, 36.56], [1.6, -3.7, 36.57], [-1.46, -3.7, 36.58], [2.06, -8.03, 35.8], [-1.94, -6.34, 35.05], [2.6, -5.43, 35.04], [-0.46, -8.87, 35.03], [0.07, -4.57, 34.63], [-4.02, -6.3, 33.68], [3.6, -7.25, 33.66], [0.62, -7.06, 33.67], [-1.94, -8.03, 32.78], [-0.05, -3.09, 32.44], [-1.16, -5.44, 32.47], [1.39, -5.18, 32.42], [-3.91, -4.58, 44.39], [4.05, -9.9, 43.47], [-3.29, -1.94, 43.47], [-0.55, -1.92, 43.47], [0.07, -11.48, 43.02], [2.15, -9.77, 42.22], [-2.45, -3.64, 42.22], [-5.46, -3.79, 42.22], [-1.92, -1.13, 41.33], [0.07, -9.79, 40.79], [4.58, -8.88, 40.79], [1.54, -12.32, 40.79], [-3.91, -4.58, 40.08], [-1.91, -2.88, 39.33], [-0.41, -0.25, 39.33], [2.54, -10.61, 39.33], [0.07, -11.48, 38.65], [-3.91, -2.86, 37.94], [0.57, -1.99, 37.94], [3.55, -8.89, 37.94], [-1.92, -1.13, 37.22], [0.06, -13.25, 36.56], [1.6, -10.6, 36.56], [-1.47, -10.59, 36.58], [-3.91, -4.57, 35.81], [4.02, -9.79, 35.05], [-3.38, -1.98, 35.03], [-0.44, -1.96, 35.03], [0.05, -11.48, 34.62], [1.93, -9.76, 33.67], [-2.35, -3.79, 33.67], [-5.35, -3.62, 33.69], [-1.91, -1.1, 32.77], [-0.09, -10.0, 32.45], [4.9, -8.87, 32.38], [1.43, -12.11, 32.47]], "largest_force_eV_per_A": 0.036}, "notes_on_the_results": {"warnings": ["Alone, the slab of RbTmS₂ has states deep in its gap, as a face that isn't fully reconstructed does. Its bare levels, the dipole and the work may therefore be far from a real surface's, and so may the line-up where the crystals hardly bond.", "The Fermi level has reached r²SCAN's own valence band, whose carriers hold it back, so the barriers are less sure. The edges are read just behind the relaxed atoms."]}, "run_times": ["structure search with the learned potential PET-MAD and D3 (144 atoms): 413 s on 16 vCPUs (AMD EPYC).", "r²SCAN+rVV10 potentials and edges of a bulk crystal in our DFT code (4 atoms): 6 s on 16 vCPUs (AMD EPYC).", "HSE06 band edges of a bulk crystal in our DFT code (4 atoms): 45 s on 16 vCPUs (AMD EPYC).", "r²SCAN+rVV10 relaxation of a slab in our DFT code, 5 runs (72 to 144 atoms): 61 to 667 s each on 16 vCPUs (AMD EPYC, Intel Xeon).", "r²SCAN+rVV10 single point of a slab in our DFT code, 2 runs (144 atoms): 358 to 469 s each on 60 vCPUs (Intel Xeon).", "r²SCAN+rVV10 single point of a slab in our DFT code, 3 runs (72 atoms): 86 to 115 s each on 16 vCPUs (AMD EPYC, Intel Xeon)."]}